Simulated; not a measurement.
{"subject": "A substitution in water: the Si–O bond of Si–OH at a corner of the cube Si₈O₁₂, whose other corners bear H, attacked in water by water, with 3 further water molecules", "context": "The cluster is a free molecule that stands for one site of SiO₂, with no lattice to hold it. The etchant is met in rinses and every aqueous bath. Clusters and etchants are crossed systematically, so this needn't be a workable etch, and one step's rate isn't a film's etch rate.", "cluster_smiles": "O1[SiH]2O[SiH]3O[SiH]4O[SiH]1O[SiH]1O[SiH](O2)O[SiH](O3)O[Si:1]([OH:2])(O4)O1", "etchant_smiles": "[OH2:3]", "numbered_atoms": "1 is the centre, 2 leaves it, and 3 or an atom like it attacks. Protons on N, O, S and halogens are free to move, so the names are of the starting forms.", "total_charge": 0, "method": {"search": "A learned potential (OrbMol-v2), with a correction for the solvent that we fitted to DFT, searched at random for the complexes, intermediates and saddles, with protons passing directly or by way of the other molecules. It kept only paths on which the named etchant breaks the named bond, though a water may bind the centre too, and which leave the cluster's other bonds whole. So an attack by another of the molecules, on another bond or on a capping group may be faster. Most of that search ran on a quicker network that we taught to copy the potential, which then refined the lowest. All structures are closed shells, so no path by way of radicals, or of the solid's own electrons and holes, was searched.", "structures_and_vibrations": "B3LYP-D4 in PySCF, in a C-PCM continuum of water with SMD's radii (but at least 2 Å for metals), then converged the lowest candidates, followed each saddle downhill to both its ends by relaxations in short steps, and gave the vibrations, by differences of its forces. Its basis is def2-SVP on H to F, and def2-TZVP on heavier atoms without the main groups' f functions, with diffuse functions on N, chalcogens and halogens. Every structure, vibration and energy here is from DFT or beyond. ", "energies": "Final energies are single points by PySCF, in the def2-TZVPD basis with density fitting, in SMD's continuum of water at 25 °C, with SMD18's radii for Br and I and at least 2 Å for each metal. Elements past Kr have def2's scalar-relativistic core potentials, and there is no other relativity, no spin–orbit coupling and no counterpoise correction. The second continuum is C-PCM, with 1.2 times the van der Waals radii (1.32 Å for H, and at least 2.4 Å for metals) and no surface tensions. The values in a vacuum are on the same structures. There most ions with two or more negative charges don't bind their last electrons, which only the basis holds in.", "charges_and_bond_orders": "Charges, Wiberg's bond orders (both in intrinsic atomic orbitals) and frontier levels are ωB97M-V's in SMD. Atoms are numbered by their lines in that point's own structure, and angles are in degrees.", "free_energies": "A free energy adds to each method's energy the zero-point and thermal terms of a rigid rotor and harmonic oscillator, with Grimme's free-rotor entropy for soft modes, at 1 mol/L. Each state is the lowest arrangement that was found for it, with no symmetry number or entropy of conformers, so values are for one bond. Changes of conformer and of hydrogen bonds, the moves of protons away from an intermediate's centre or within the reactants' and products' complexes, and a metal's uptake of water are all taken to be fast.", "barriers_and_rates": "The barrier is the largest rise in free energy along the path, from the separate reactants, their complex, or any intermediate that is reached before that rise's top. B3LYP-D4, with estimated thermal terms, judges which minima off the path are so reached. But where such a minimum seemed deep enough to raise the barrier, and its way in lay within about 30 kJ/mol of that top, ωB97M-V at 25 °C settles it for all methods. Every method's barrier is along the path that is lowest by ωB97M-V, which needn't be its own lowest. Rates are Eyring's, with no tunnelling or recrossing. The continuum is that of pure water at 25 °C at every temperature, which is a rough stand-in for a hot or concentrated bath, and its own entropy is counted in the energy. Bringing molecules together costs a gas's entropy here, so a barrier from the separate reactants probably grows too fast with temperature, by roughly 15 kJ/mol in 100 K, and these rates give no reliable activation energy."}, "known_errors": "These calculations missed their check against measurements, in every method. On 31 measured rates of molecules in water, ωB97M-V's barriers are 13 kJ/mol (17%) off on average, which is over a hundredfold in rate. It orders 49 of 53 clearly different pairs of molecules' rates rightly, but its differences are about as far off as the measured ones are large. Against 19 etch rates of Si, Ge and their compounds, each taken as one site's barrier, it's 27 kJ/mol (30%) off, and orders only 16 of 21 clear pairs rightly, so it doesn't predict selectivities. Its 22 activation energies are 30 kJ/mol (51%) too low on average. No molecule tested an oxidation, fluoride's attack on Si, or any bond of Si or Ge but Si–O, and nothing tested HfO₂, ZrO₂, a low-k film or any III–V compound but AlN. For Si–O bonds, ωB97M-V's barriers are 13 kJ/mol (19%) too high on average for four methylsiloxanes with H₃O⁺ and OH⁻, but 30 (30%) too low against six etch rates of silica. In our own tests, three new searches in place of the one, with an earlier and less thorough way of following them up, moved 102 barriers by 4 kJ/mol (6%) on average, 13 of them by over 10, and by at most 26. Converging and vibrating the structures again in a triple-zeta basis on every atom moved 21 smaller cases' barriers by 1.2 kJ/mol (1.4%) on average, and by at most 4. The forces leave out the grid's response. Adding it, on a finer grid, moved 34 structures' free energies by 0.3 kJ/mol on average (0.4% of a typical barrier), and by at most 3.", "separate_reactants": {"about": "The zero of every level is the cluster alone at 1 mol/L, and the etchant together with its waters at 13.8 mol/L, which is pure water's 55.3 shared among such clusters, each in the continuum.", "cluster": {"centre": "Si2", "centre's_charge": 1.97, "centre's_neighbours": [{"atoms": "Si2–O1", "group": "OH, which leaves", "length_ang": 1.62, "bond_order": 0.79, "charge": -0.9, "hydrogen_bonds_accepted": 0}, {"atoms": "Si2–O3", "group": "O(Si)", "length_ang": 1.626, "bond_order": 0.71, "charge": -1.01, "hydrogen_bonds_accepted": 0, "angle_from_the_leaving_atom": 111}, {"atoms": "Si2–O20", "group": "O(Si)", "length_ang": 1.626, "bond_order": 0.71, "charge": -1.01, "hydrogen_bonds_accepted": 0, "angle_from_the_leaving_atom": 111}, {"atoms": "Si2–O21", "group": "O(Si)", "length_ang": 1.622, "bond_order": 0.72, "charge": -1.01, "hydrogen_bonds_accepted": 0, "angle_from_the_leaving_atom": 106}], "highest_filled_eV": -11.339, "lowest_empty_eV": 0.742}, "etchant_with_its_waters": {"molecules": "4 H₂O", "highest_filled_eV": -11.552}}, "mechanism": "associative: the centre takes a new group, and the bond breaks afterwards", "lowest_path_found": [{"point": "the reactants' complex", "molecules": "Si₈H₈O₁₃ + 4 H₂O", "free_energy_at_25_C_kJ_per_mol": {"ωB97M-V": 15.5, "PBE0-D3(BJ)": 11.6, "r²SCAN-D4": 10.8, "LC-ωPBE-D3(BJ)": 15.1, "ωB97M-V in C-PCM": 18.2}, "energy_without_thermal_terms_by_ωB97M-V_kJ_per_mol": -37.8, "centre": "Si18", "centre's_charge": 1.95, "centre's_neighbours": [{"atoms": "Si18–O19", "group": "OH, which leaves", "length_ang": 1.61, "bond_order": 0.82, "charge": -0.93, "hydrogen_bonds_accepted": 0}, {"atoms": "Si18–O17", "group": "O(Si)", "length_ang": 1.628, "bond_order": 0.7, "charge": -1.01, "hydrogen_bonds_accepted": 0, "angle_from_the_leaving_atom": 112}, {"atoms": "Si18–O20", "group": "O(Si)", "length_ang": 1.63, "bond_order": 0.7, "charge": -1.01, "hydrogen_bonds_accepted": 0, "angle_from_the_leaving_atom": 111}, {"atoms": "Si18–O21", "group": "O(Si)", "length_ang": 1.627, "bond_order": 0.71, "charge": -1.01, "hydrogen_bonds_accepted": 0, "angle_from_the_leaving_atom": 108}]}, {"point": "saddle 1", "what": "Between the two ends of its descents, Si18–O22 forms.", "unstable_mode_per_cm": "118i", "that_mode_mostly_changes": ["Si18–O22"], "free_energy_at_25_C_kJ_per_mol": {"ωB97M-V": 55.3, "PBE0-D3(BJ)": 60.5, "r²SCAN-D4": 56.6, "LC-ωPBE-D3(BJ)": 57.9, "ωB97M-V in C-PCM": 59.4}, "energy_without_thermal_terms_by_ωB97M-V_kJ_per_mol": 2.6, "centre": "Si18", "centre's_charge": 1.91, "centre's_neighbours": [{"atoms": "Si18–O19", "group": "OH, which leaves", "length_ang": 1.652, "bond_order": 0.73, "charge": -0.87, "hydrogen_bonds_accepted": 1}, {"atoms": "Si18–O17", "group": "O(Si)", "length_ang": 1.678, "bond_order": 0.63, "charge": -1.01, "hydrogen_bonds_accepted": 0, "angle_from_the_leaving_atom": 98}, {"atoms": "Si18–O20", "group": "O(Si)", "length_ang": 1.633, "bond_order": 0.69, "charge": -1.0, "hydrogen_bonds_accepted": 0, "angle_from_the_leaving_atom": 116}, {"atoms": "Si18–O21", "group": "O(Si)", "length_ang": 1.635, "bond_order": 0.69, "charge": -1.0, "hydrogen_bonds_accepted": 0, "angle_from_the_leaving_atom": 119}, {"atoms": "Si18–O22", "group": "OH₂", "length_ang": 2.26, "bond_order": 0.23, "charge": -0.75, "hydrogen_bonds_accepted": 0, "angle_from_the_leaving_atom": 78}]}, {"point": "intermediate 1", "what": "an adduct", "molecules": "Si₈H₁₀O₁₄ + 3 H₂O", "free_energy_at_25_C_kJ_per_mol": {"ωB97M-V": 54.8, "PBE0-D3(BJ)": 57.3, "r²SCAN-D4": 53.2, "LC-ωPBE-D3(BJ)": 54.6, "ωB97M-V in C-PCM": 59.6}, "energy_without_thermal_terms_by_ωB97M-V_kJ_per_mol": -1.2, "centre": "Si18", "centre's_charge": 1.89, "centre's_neighbours": [{"atoms": "Si18–O19", "group": "OH, which leaves", "length_ang": 1.669, "bond_order": 0.71, "charge": -0.87, "hydrogen_bonds_accepted": 1}, {"atoms": "Si18–O17", "group": "O(Si)", "length_ang": 1.713, "bond_order": 0.59, "charge": -1.02, "hydrogen_bonds_accepted": 0, "angle_from_the_leaving_atom": 93}, {"atoms": "Si18–O20", "group": "O(Si)", "length_ang": 1.651, "bond_order": 0.67, "charge": -1.01, "hydrogen_bonds_accepted": 0, "angle_from_the_leaving_atom": 118}, {"atoms": "Si18–O21", "group": "O(Si)", "length_ang": 1.653, "bond_order": 0.67, "charge": -1.01, "hydrogen_bonds_accepted": 0, "angle_from_the_leaving_atom": 122}, {"atoms": "Si18–O22", "group": "OH₂", "length_ang": 1.968, "bond_order": 0.36, "charge": -0.71, "hydrogen_bonds_accepted": 0, "angle_from_the_leaving_atom": 83}]}, {"point": "saddle 2", "what": "Between the two ends of its descents, H35 moves from O22 to O25 and H41 moves from O25 to O23.", "unstable_mode_per_cm": "667i", "that_mode_mostly_changes": ["O25–H41", "O23–H41"], "free_energy_at_25_C_kJ_per_mol": {"ωB97M-V": 91.0, "PBE0-D3(BJ)": 85.5, "r²SCAN-D4": 76.0, "LC-ωPBE-D3(BJ)": 86.7, "ωB97M-V in C-PCM": 99.9}, "energy_without_thermal_terms_by_ωB97M-V_kJ_per_mol": 34.5, "note": "By ωB97M-V, with the thermal terms, it lies under a neighbouring minimum, and so is no barrier from that side.", "centre": "Si18", "centre's_charge": 1.87, "centre's_neighbours": [{"atoms": "Si18–O19", "group": "OH, which leaves", "length_ang": 1.694, "bond_order": 0.68, "charge": -0.87, "hydrogen_bonds_accepted": 1}, {"atoms": "Si18–O17", "group": "O(Si)", "length_ang": 1.689, "bond_order": 0.61, "charge": -1.0, "hydrogen_bonds_accepted": 1, "angle_from_the_leaving_atom": 119}, {"atoms": "Si18–O20", "group": "O(Si)", "length_ang": 1.67, "bond_order": 0.66, "charge": -1.0, "hydrogen_bonds_accepted": 0, "angle_from_the_leaving_atom": 119}, {"atoms": "Si18–O21", "group": "O(Si)", "length_ang": 1.759, "bond_order": 0.55, "charge": -1.02, "hydrogen_bonds_accepted": 0, "angle_from_the_leaving_atom": 90}, {"atoms": "Si18–O22", "group": "OH", "length_ang": 1.785, "bond_order": 0.53, "charge": -0.86, "hydrogen_bonds_accepted": 1, "angle_from_the_leaving_atom": 89}], "other_changing_bonds": [{"atoms": "O22–H35", "length_ang": 1.496, "bond_order": 0.21}, {"atoms": "O23–H41", "length_ang": 1.204, "bond_order": 0.43}, {"atoms": "O25–H35", "length_ang": 1.042, "bond_order": 0.63}, {"atoms": "O25–H41", "length_ang": 1.221, "bond_order": 0.41}]}, {"point": "intermediate 2", "what": "an adduct", "molecules": "Si₈H₉O₁₄⁻ + H₃O⁺ + 2 H₂O", "free_energy_at_25_C_kJ_per_mol": {"ωB97M-V": 97.5, "PBE0-D3(BJ)": 91.8, "r²SCAN-D4": 82.6, "LC-ωPBE-D3(BJ)": 93.1, "ωB97M-V in C-PCM": 110.5}, "energy_without_thermal_terms_by_ωB97M-V_kJ_per_mol": 35.6, "centre": "Si18", "centre's_charge": 1.88, "centre's_neighbours": [{"atoms": "Si18–O19", "group": "OH, which leaves", "length_ang": 1.681, "bond_order": 0.72, "charge": -0.92, "hydrogen_bonds_accepted": 0}, {"atoms": "Si18–O17", "group": "O(Si)", "length_ang": 1.679, "bond_order": 0.63, "charge": -1.01, "hydrogen_bonds_accepted": 0, "angle_from_the_leaving_atom": 119}, {"atoms": "Si18–O20", "group": "O(Si)", "length_ang": 1.672, "bond_order": 0.63, "charge": -1.01, "hydrogen_bonds_accepted": 0, "angle_from_the_leaving_atom": 125}, {"atoms": "Si18–O21", "group": "O(Si)", "length_ang": 1.757, "bond_order": 0.55, "charge": -1.01, "hydrogen_bonds_accepted": 0, "angle_from_the_leaving_atom": 90}, {"atoms": "Si18–O22", "group": "OH", "length_ang": 1.806, "bond_order": 0.5, "charge": -0.83, "hydrogen_bonds_accepted": 2, "angle_from_the_leaving_atom": 87}]}, {"point": "saddle 3", "what": "Between the two ends of its descents, H37 moves from O23 to O19 and H41 moves from O25 to O23.", "unstable_mode_per_cm": "687i", "that_mode_mostly_changes": ["O23–H41", "O25–H41"], "free_energy_at_25_C_kJ_per_mol": {"ωB97M-V": 89.0, "PBE0-D3(BJ)": 83.4, "r²SCAN-D4": 73.9, "LC-ωPBE-D3(BJ)": 84.5, "ωB97M-V in C-PCM": 97.8}, "energy_without_thermal_terms_by_ωB97M-V_kJ_per_mol": 33.5, "note": "By ωB97M-V, with the thermal terms, it lies under a neighbouring minimum, and so is no barrier from that side.", "centre": "Si18", "centre's_charge": 1.87, "centre's_neighbours": [{"atoms": "Si18–O19", "group": "OH, which leaves", "length_ang": 1.785, "bond_order": 0.53, "charge": -0.86, "hydrogen_bonds_accepted": 1}, {"atoms": "Si18–O17", "group": "O(Si)", "length_ang": 1.69, "bond_order": 0.61, "charge": -1.0, "hydrogen_bonds_accepted": 1, "angle_from_the_leaving_atom": 87}, {"atoms": "Si18–O20", "group": "O(Si)", "length_ang": 1.67, "bond_order": 0.66, "charge": -1.0, "hydrogen_bonds_accepted": 0, "angle_from_the_leaving_atom": 91}, {"atoms": "Si18–O21", "group": "O(Si)", "length_ang": 1.759, "bond_order": 0.55, "charge": -1.02, "hydrogen_bonds_accepted": 0, "angle_from_the_leaving_atom": 177}, {"atoms": "Si18–O22", "group": "OH", "length_ang": 1.694, "bond_order": 0.68, "charge": -0.87, "hydrogen_bonds_accepted": 1, "angle_from_the_leaving_atom": 89}], "other_changing_bonds": [{"atoms": "O19–H37", "length_ang": 1.5, "bond_order": 0.21}, {"atoms": "O23–H37", "length_ang": 1.041, "bond_order": 0.63}, {"atoms": "O23–H41", "length_ang": 1.224, "bond_order": 0.41}, {"atoms": "O25–H41", "length_ang": 1.201, "bond_order": 0.43}]}, {"point": "intermediate 3", "what": "an adduct", "molecules": "Si₈H₁₀O₁₄ + 3 H₂O", "free_energy_at_25_C_kJ_per_mol": {"ωB97M-V": 52.3, "PBE0-D3(BJ)": 55.0, "r²SCAN-D4": 50.2, "LC-ωPBE-D3(BJ)": 52.3, "ωB97M-V in C-PCM": 56.3}, "energy_without_thermal_terms_by_ωB97M-V_kJ_per_mol": -2.0, "centre": "Si18", "centre's_charge": 1.89, "centre's_neighbours": [{"atoms": "Si18–O19", "group": "OH₂, which leaves", "length_ang": 1.96, "bond_order": 0.37, "charge": -0.71, "hydrogen_bonds_accepted": 0}, {"atoms": "Si18–O17", "group": "O(Si)", "length_ang": 1.713, "bond_order": 0.59, "charge": -1.02, "hydrogen_bonds_accepted": 0, "angle_from_the_leaving_atom": 175}, {"atoms": "Si18–O20", "group": "O(Si)", "length_ang": 1.654, "bond_order": 0.66, "charge": -1.01, "hydrogen_bonds_accepted": 0, "angle_from_the_leaving_atom": 88}, {"atoms": "Si18–O21", "group": "O(Si)", "length_ang": 1.653, "bond_order": 0.67, "charge": -1.01, "hydrogen_bonds_accepted": 0, "angle_from_the_leaving_atom": 84}, {"atoms": "Si18–O24", "group": "OH", "length_ang": 1.669, "bond_order": 0.71, "charge": -0.87, "hydrogen_bonds_accepted": 1, "angle_from_the_leaving_atom": 83}], "imaginary_modes_counted_as_real_per_cm": ["29i", "7i"]}, {"point": "saddle 4", "what": "Between the two ends of its descents, Si18–O19 breaks.", "unstable_mode_per_cm": "128i", "that_mode_mostly_changes": ["Si18–O19"], "free_energy_at_25_C_kJ_per_mol": {"ωB97M-V": 56.3, "PBE0-D3(BJ)": 61.9, "r²SCAN-D4": 57.6, "LC-ωPBE-D3(BJ)": 59.4, "ωB97M-V in C-PCM": 60.4}, "energy_without_thermal_terms_by_ωB97M-V_kJ_per_mol": 2.2, "centre": "Si18", "centre's_charge": 1.91, "centre's_neighbours": [{"atoms": "Si18–O19", "group": "OH₂, which leaves", "length_ang": 2.281, "bond_order": 0.22, "charge": -0.75, "hydrogen_bonds_accepted": 0}, {"atoms": "Si18–O17", "group": "O(Si)", "length_ang": 1.675, "bond_order": 0.64, "charge": -1.01, "hydrogen_bonds_accepted": 0, "angle_from_the_leaving_atom": 176}, {"atoms": "Si18–O20", "group": "O(Si)", "length_ang": 1.633, "bond_order": 0.69, "charge": -1.0, "hydrogen_bonds_accepted": 0, "angle_from_the_leaving_atom": 83}, {"atoms": "Si18–O21", "group": "O(Si)", "length_ang": 1.634, "bond_order": 0.7, "charge": -1.0, "hydrogen_bonds_accepted": 0, "angle_from_the_leaving_atom": 80}, {"atoms": "Si18–O24", "group": "OH", "length_ang": 1.652, "bond_order": 0.73, "charge": -0.87, "hydrogen_bonds_accepted": 1, "angle_from_the_leaving_atom": 78}]}, {"point": "the products' complex", "molecules": "Si₈H₈O₁₃ + 4 H₂O", "free_energy_at_25_C_kJ_per_mol": {"ωB97M-V": 16.7, "PBE0-D3(BJ)": 13.4, "r²SCAN-D4": 12.4, "LC-ωPBE-D3(BJ)": 16.8, "ωB97M-V in C-PCM": 18.2}, "energy_without_thermal_terms_by_ωB97M-V_kJ_per_mol": -35.7, "centre": "Si18", "centre's_charge": 1.95, "centre's_neighbours": [{"atoms": "Si18–O19", "group": "OH₂, which leaves", "length_ang": 3.58, "bond_order": 0, "charge": -0.74, "hydrogen_bonds_accepted": 2}, {"atoms": "Si18–O17", "group": "O(Si)", "length_ang": 1.628, "bond_order": 0.7, "charge": -1.01, "hydrogen_bonds_accepted": 0}, {"atoms": "Si18–O20", "group": "O(Si)", "length_ang": 1.627, "bond_order": 0.71, "charge": -1.01, "hydrogen_bonds_accepted": 0}, {"atoms": "Si18–O21", "group": "O(Si)", "length_ang": 1.631, "bond_order": 0.7, "charge": -1.01, "hydrogen_bonds_accepted": 0}, {"atoms": "Si18–O22", "group": "OH", "length_ang": 1.61, "bond_order": 0.82, "charge": -0.93, "hydrogen_bonds_accepted": 0}]}], "barrier": {"at_25_C_kJ_per_mol": {"ωB97M-V": 97.5, "PBE0-D3(BJ)": 91.8, "r²SCAN-D4": 82.6, "LC-ωPBE-D3(BJ)": 93.1, "ωB97M-V in C-PCM": 110.5}, "range_over_the_methods_kJ_per_mol": 27.9, "that_range_as_percent_of_ωB97M-V's_barrier": 29, "by_ωB97M-V_it_runs": "from the separate reactants to intermediate 2", "its_parts_by_ωB97M-V_kJ_per_mol": {"energy_in_a_vacuum": 66.6, "the_continuum": -30.9, "zero_point_energy": 9.8, "thermal_enthalpy": -4.6, "minus_T_times_entropy": 56.7}, "the_same_rise_by_the_structures'_B3LYP-D4_kJ_per_mol": 95.0}, "rates": [{"celsius": 25, "barrier_by_ωB97M-V_kJ_per_mol": 97.5, "log10_of_the_rate_per_second_in_pure_water": {"ωB97M-V": -4.3, "PBE0-D3(BJ)": -3.3, "r²SCAN-D4": -1.7, "LC-ωPBE-D3(BJ)": -3.5, "ωB97M-V in C-PCM": -6.6}}, {"celsius": 80, "barrier_by_ωB97M-V_kJ_per_mol": 108.4, "log10_of_the_rate_per_second_in_pure_water": {"ωB97M-V": -3.2, "PBE0-D3(BJ)": -2.3, "r²SCAN-D4": -1.0, "LC-ωPBE-D3(BJ)": -2.5, "ωB97M-V in C-PCM": -5.1}}, {"celsius": 160, "barrier_by_ωB97M-V_kJ_per_mol": 124.4, "log10_of_the_rate_per_second_in_pure_water": {"ωB97M-V": -2.0, "PBE0-D3(BJ)": -1.4, "r²SCAN-D4": -0.2, "LC-ωPBE-D3(BJ)": -1.5, "ωB97M-V in C-PCM": -3.6}}], "another_path": {"mechanism": "associative: the centre takes a new group, and the bond breaks afterwards", "points": ["the reactants' complex", {"point": "saddle 5", "what": "Between the two ends of its descents, Si18–O22 forms, H35 moves from O22 to O25 and H41 moves from O25 to O23.", "unstable_mode_per_cm": "391i", "that_mode_mostly_changes": ["O25–H41", "O23–H41"], "free_energy_at_25_C_kJ_per_mol": {"ωB97M-V": 92.9, "PBE0-D3(BJ)": 87.1, "r²SCAN-D4": 77.0, "LC-ωPBE-D3(BJ)": 88.4, "ωB97M-V in C-PCM": 104.9}, "energy_without_thermal_terms_by_ωB97M-V_kJ_per_mol": 39.1, "note": "By ωB97M-V, with the thermal terms, it lies under a neighbouring minimum, and so is no barrier from that side.", "centre": "Si18", "centre's_charge": 1.88, "centre's_neighbours": [{"atoms": "Si18–O19", "group": "OH, which leaves", "length_ang": 1.681, "bond_order": 0.72, "charge": -0.92, "hydrogen_bonds_accepted": 0}, {"atoms": "Si18–O17", "group": "O(Si)", "length_ang": 1.674, "bond_order": 0.63, "charge": -1.01, "hydrogen_bonds_accepted": 0, "angle_from_the_leaving_atom": 120}, {"atoms": "Si18–O20", "group": "O(Si)", "length_ang": 1.671, "bond_order": 0.63, "charge": -1.01, "hydrogen_bonds_accepted": 0, "angle_from_the_leaving_atom": 124}, {"atoms": "Si18–O21", "group": "O(Si)", "length_ang": 1.759, "bond_order": 0.54, "charge": -1.02, "hydrogen_bonds_accepted": 0, "angle_from_the_leaving_atom": 90}, {"atoms": "Si18–O22", "group": "OH", "length_ang": 1.812, "bond_order": 0.49, "charge": -0.83, "hydrogen_bonds_accepted": 2, "angle_from_the_leaving_atom": 87}], "other_changing_bonds": [{"atoms": "O22–H35", "length_ang": 1.557, "bond_order": 0.17}, {"atoms": "O23–H41", "length_ang": 1.151, "bond_order": 0.48}, {"atoms": "O25–H35", "length_ang": 1.025, "bond_order": 0.66}, {"atoms": "O25–H41", "length_ang": 1.278, "bond_order": 0.36}]}, "intermediate 2", "saddle 3", "intermediate 3", "saddle 4", "the products' complex"], "barrier_at_25_C_kJ_per_mol": {"ωB97M-V": 97.5, "PBE0-D3(BJ)": 91.8, "r²SCAN-D4": 82.6, "LC-ωPBE-D3(BJ)": 93.1, "ωB97M-V in C-PCM": 110.5}}, "other_saddles_or_held_points": {"about": "These are the structures' own B3LYP-D4 energies, with no thermal terms, above the reactants' complex. None is on the paths above.", "list": [{"between": ["the products' complex", "intermediate 2"], "is_a_saddle": true, "energy_kJ_per_mol": 80.9, "changing_bonds_ang": ["O–H 1.50", "O–H 1.04", "O–H 1.22", "O–H 1.21"]}, {"between": ["the products' complex", "intermediate 1"], "is_a_saddle": true, "energy_kJ_per_mol": 94.3, "changing_bonds_ang": ["O–H 1.52", "O–H 1.52", "O–H 1.03", "O–H 1.29", "O–H 1.03", "O–H 1.14"]}, {"between": ["the reactants' complex", "intermediate 3"], "is_a_saddle": true, "energy_kJ_per_mol": 95.4, "changing_bonds_ang": ["O–H 1.52", "O–H 1.28", "O–H 1.04", "O–H 1.15", "O–H 1.03", "O–H 1.51"]}]}, "starts_in_the_search": 11376, "series": ["Si–OH on a siloxane cage, in which what changes is the cage", "Si–OH at a corner of the cube Si₈O₁₂, whose other corners bear H with each etchant"], "structures_ang": {"the separate cluster": ["O -2.585 -3.057 -1.117", "Si -1.547 -1.897 -0.668", "O -1.271 -1.941 0.934", "Si -0.601 -1.269 2.260", "O 1.021 -1.266 2.093", "Si 2.337 -0.847 1.224", "O 2.424 0.780 1.140", "Si 1.728 2.200 0.742", "O 0.303 2.332 1.523", "Si -1.209 1.779 1.781", "O -1.126 0.269 2.392", "O -2.009 1.737 0.360", "Si -2.156 1.140 -1.150", "O -0.839 1.555 -2.018", "Si 0.783 1.553 -2.188", "O 1.457 2.229 -0.866", "O 1.303 0.013 -2.320", "Si 1.389 -1.495 -1.704", "O 2.191 -1.449 -0.285", "O -0.125 -2.044 -1.441", "O -2.243 -0.487 -1.066", "H -2.368 -3.989 -0.963", "H -0.978 -2.028 3.448", "H 3.540 -1.378 1.857", "H 2.606 3.305 1.117", "H -1.906 2.657 2.717", "H -3.359 1.670 -1.784", "H 1.159 2.307 -3.380", "H 2.081 -2.377 -2.639"], "the reactants' complex": ["O -2.668 -1.753 -2.552", "Si -3.261 -2.241 -1.111", "O -3.252 -0.974 -0.085", "Si -2.482 0.106 0.858", "O -1.692 1.186 -0.089", "Si -0.666 1.354 -1.357", "O -1.200 0.454 -2.603", "Si -1.449 -0.989 -3.322", "O -0.095 -1.888 -3.201", "Si 1.010 -2.658 -2.280", "O 0.238 -3.662 -1.253", "Si -0.824 -3.920 -0.043", "O -2.304 -3.419 -0.516", "O -0.367 -3.060 1.265", "Si -0.050 -1.590 1.901", "O -1.392 -0.668 1.788", "O 1.149 -0.897 1.049", "Si 1.788 -0.338 -0.340", "O 3.286 0.210 -0.123", "O 0.808 0.834 -0.910", "O 1.846 -1.553 -1.421", "O 3.269 2.325 1.471", "O -0.481 3.369 1.661", "O 1.735 4.173 0.250", "O 1.144 1.752 3.182", "H -4.622 -2.741 -1.278", "H -3.441 0.817 1.699", "H -0.609 2.761 -1.743", "H -1.795 -0.796 -4.727", "H 1.922 -3.419 -3.129", "H -0.866 -5.341 0.288", "H 0.336 -1.734 3.302", "H 3.390 1.007 0.471", "H 4.095 2.709 1.802", "H 2.793 3.055 0.987", "H -1.086 2.798 1.160", "H 0.025 2.752 2.246", "H 1.623 4.004 -0.698", "H 0.871 3.922 0.664", "H 1.975 1.917 2.679", "H 1.301 2.136 4.057"], "saddle 1": ["O -1.895 -1.906 2.355", "Si -1.646 -0.927 3.635", "O -0.043 -0.709 3.838", "Si 1.408 -0.362 3.174", "O 1.651 -1.343 1.891", "Si 1.232 -1.579 0.327", "O -0.272 -2.210 0.278", "Si -1.833 -2.136 0.740", "O -2.561 -0.880 -0.001", "Si -2.570 0.705 -0.397", "O -2.802 1.585 0.957", "Si -2.354 1.907 2.492", "O -2.349 0.516 3.346", "O -0.854 2.541 2.495", "Si 0.677 2.435 1.917", "O 1.417 1.187 2.677", "O 0.649 2.202 0.325", "Si 0.477 1.175 -0.992", "O 1.292 2.090 -2.099", "O 1.247 -0.153 -0.435", "O -1.153 1.088 -1.081", "O 0.258 -0.077 -2.861", "O 2.614 -1.359 -3.486", "O 3.765 1.068 -2.966", "O -1.636 -2.105 -2.800", "H -2.221 -1.526 4.836", "H 2.461 -0.578 4.164", "H 2.176 -2.510 -0.289", "H -2.516 -3.379 0.393", "H -3.661 0.968 -1.333", "H -3.295 2.847 3.095", "H 1.386 3.672 2.246", "H 1.573 2.943 -1.732", "H -0.448 -0.759 -2.779", "H 1.077 -0.583 -3.083", "H 2.890 -1.993 -2.807", "H 3.153 -0.547 -3.317", "H 2.913 1.490 -2.718", "H 4.057 1.535 -3.763", "H -2.544 -1.885 -2.540", "H -1.721 -2.450 -3.703"], "intermediate 1": ["O -1.930 -1.897 2.428", "Si -1.661 -0.885 3.678", "O -0.055 -0.673 3.861", "Si 1.398 -0.381 3.172", "O 1.609 -1.420 1.928", "Si 1.177 -1.657 0.366", "O -0.341 -2.263 0.333", "Si -1.893 -2.149 0.814", "O -2.611 -0.892 0.067", "Si -2.601 0.681 -0.380", "O -2.791 1.602 0.956", "Si -2.329 1.933 2.484", "O -2.360 0.553 3.360", "O -0.815 2.529 2.479", "Si 0.685 2.373 1.825", "O 1.437 1.147 2.617", "O 0.580 2.089 0.255", "Si 0.444 1.043 -1.095", "O 1.328 2.053 -2.087", "O 1.216 -0.244 -0.408", "O -1.209 1.014 -1.125", "O 0.294 -0.027 -2.740", "O 2.544 -1.225 -3.493", "O 3.786 1.157 -3.061", "O -1.471 -2.057 -2.837", "H -2.228 -1.450 4.901", "H 2.453 -0.584 4.162", "H 2.096 -2.623 -0.237", "H -2.603 -3.385 0.495", "H -3.723 0.932 -1.284", "H -3.248 2.902 3.078", "H 1.426 3.608 2.095", "H 1.603 2.854 -1.614", "H -0.411 -0.728 -2.726", "H 1.134 -0.499 -3.019", "H 2.838 -1.873 -2.834", "H 3.137 -0.440 -3.372", "H 2.933 1.551 -2.768", "H 4.023 1.635 -3.871", "H -2.410 -1.878 -2.669", "H -1.451 -2.425 -3.734"], "saddle 2": ["O 4.051 -0.957 0.325", "Si 3.433 -2.250 -0.451", "O 2.772 -1.764 -1.862", "Si 1.836 -0.706 -2.681", "O 2.246 0.811 -2.258", "Si 2.205 1.983 -1.111", "O 3.260 1.567 0.071", "Si 3.738 0.430 1.136", "O 2.561 0.159 2.224", "Si 0.939 -0.033 2.448", "O 0.588 -1.587 2.036", "Si 0.734 -2.839 1.013", "O 2.275 -2.930 0.474", "O -0.254 -2.619 -0.273", "Si -0.840 -1.381 -1.175", "O 0.274 -0.971 -2.297", "O -1.112 -0.143 -0.169", "Si -0.685 1.470 0.092", "O -1.743 2.468 0.961", "O 0.713 2.132 -0.537", "O 0.118 1.034 1.595", "O -1.572 1.865 -1.406", "O -4.224 1.397 0.880", "O -3.075 -0.815 1.829", "O -4.005 1.178 -1.516", "H 4.492 -3.222 -0.711", "H 2.031 -0.889 -4.117", "H 2.656 3.243 -1.705", "H 4.956 0.872 1.812", "H 0.676 0.111 3.885", "H 0.386 -4.088 1.687", "H -2.061 -1.824 -1.848", "H -1.493 2.513 1.896", "H -1.471 2.786 -1.684", "H -2.998 1.441 -1.558", "H -3.395 1.939 1.007", "H -3.972 0.514 1.281", "H -3.449 -1.681 1.605", "H -2.312 -0.706 1.224", "H -4.071 0.254 -1.809", "H -4.210 1.237 -0.313"], "intermediate 2": ["O -2.648 -1.549 -2.309", "Si -3.102 -2.262 -0.916", "O -3.044 -1.164 0.291", "Si -2.307 0.096 1.015", "O -1.749 1.125 -0.113", "Si -0.638 1.434 -1.281", "O -1.040 0.548 -2.598", "Si -1.414 -0.926 -3.186", "O -0.127 -1.912 -3.072", "Si 1.135 -2.372 -2.114", "O 0.544 -3.501 -1.069", "Si -0.597 -3.850 0.034", "O -2.072 -3.478 -0.568", "O -0.351 -2.962 1.381", "Si 0.191 -1.536 1.969", "O -1.048 -0.448 1.911", "O 1.427 -0.994 1.100", "Si 1.979 0.061 -0.085", "O 3.624 0.119 -0.427", "O 0.830 1.078 -0.747", "O 1.764 -1.123 -1.365", "O 2.281 1.358 1.135", "O -0.143 4.093 1.631", "O 0.399 2.006 2.851", "O 1.919 3.838 0.241", "H -4.459 -2.785 -1.046", "H -3.253 0.786 1.890", "H -0.728 2.850 -1.643", "H -1.833 -0.806 -4.581", "H 2.110 -3.051 -2.976", "H -0.557 -5.273 0.364", "H 0.565 -1.725 3.372", "H 3.866 -0.516 -1.115", "H 3.103 1.223 1.628", "H 2.156 2.908 0.535", "H -0.948 4.026 1.088", "H -0.031 3.189 2.194", "H -0.271 1.302 2.812", "H 1.133 1.703 2.227", "H 2.636 4.411 0.554", "H 0.699 4.078 0.990"], "saddle 3": ["O -1.456 0.177 3.903", "Si -2.461 -0.893 3.193", "O -3.229 -0.165 1.951", "Si -3.179 0.800 0.636", "O -2.310 2.133 0.979", "Si -0.826 2.775 1.257", "O -0.342 2.295 2.746", "Si -0.078 1.050 3.764", "O 1.101 0.096 3.179", "Si 1.733 -0.612 1.831", "O 0.839 -1.963 1.545", "Si -0.609 -2.688 1.431", "O -1.591 -2.149 2.622", "O -1.295 -2.326 -0.010", "Si -1.338 -1.080 -1.076", "O -2.468 -0.006 -0.590", "O 0.130 -0.397 -1.075", "Si 0.901 1.079 -0.794", "O 0.088 1.690 -2.261", "O 0.201 2.286 0.123", "O 1.729 0.404 0.602", "O 2.401 1.375 -1.526", "O 0.482 0.400 -4.407", "O 2.059 -2.280 -2.017", "O 2.678 -0.272 -3.659", "H -3.439 -1.371 4.167", "H -4.538 1.180 0.256", "H -0.935 4.234 1.259", "H 0.296 1.563 5.080", "H 3.095 -1.048 2.162", "H -0.462 -4.138 1.550", "H -1.702 -1.599 -2.395", "H 0.216 2.638 -2.408", "H 3.132 1.168 -0.923", "H 2.754 0.412 -2.936", "H -0.133 -0.351 -4.454", "H 0.235 0.943 -3.554", "H 2.741 -2.515 -1.368", "H 1.428 -1.712 -1.529", "H 2.557 -1.123 -3.143", "H 1.597 -0.009 -4.112"], "intermediate 3": ["O -1.740 -3.210 -0.373", "Si -0.406 -4.142 -0.254", "O 0.366 -3.785 1.137", "Si 0.890 -2.614 2.150", "O -0.324 -1.549 2.394", "Si -1.064 -0.242 1.742", "O -2.106 -0.756 0.588", "Si -2.367 -1.736 -0.690", "O -1.632 -1.123 -2.005", "Si -0.324 -0.414 -2.684", "O 0.827 -1.560 -2.881", "Si 1.643 -2.805 -2.218", "O 0.580 -3.828 -1.514", "O 2.670 -2.244 -1.087", "Si 2.831 -1.168 0.147", "O 2.158 -1.849 1.481", "O 2.123 0.214 -0.233", "Si 0.794 1.294 -0.279", "O -0.623 2.643 -0.393", "O 0.047 0.721 1.080", "O 0.200 0.779 -1.733", "O -3.065 1.768 -1.069", "O 1.577 4.648 1.743", "O 1.773 2.640 -0.155", "O -1.060 3.996 1.854", "H -0.785 -5.553 -0.262", "H 1.279 -3.215 3.424", "H -1.812 0.451 2.791", "H -3.804 -1.856 -0.930", "H -0.687 0.115 -3.998", "H 2.384 -3.518 -3.258", "H 4.262 -0.986 0.405", "H -1.509 2.290 -0.684", "H -3.433 1.345 -0.277", "H -3.660 2.513 -1.248", "H 1.747 5.507 1.328", "H 1.688 3.985 1.022", "H -1.209 3.402 2.606", "H 2.707 2.388 -0.087", "H -0.130 4.321 1.958", "H -0.805 3.136 0.461"], "saddle 4": ["O -1.743 -3.130 -0.315", "Si -0.426 -4.082 -0.173", "O 0.368 -3.686 1.196", "Si 0.938 -2.504 2.168", "O -0.235 -1.389 2.386", "Si -0.976 -0.103 1.699", "O -2.040 -0.644 0.583", "Si -2.345 -1.652 -0.663", "O -1.615 -1.091 -2.005", "Si -0.299 -0.433 -2.713", "O 0.829 -1.603 -2.881", "Si 1.626 -2.854 -2.204", "O 0.554 -3.830 -1.453", "O 2.688 -2.287 -1.106", "Si 2.920 -1.204 0.103", "O 2.225 -1.803 1.459", "O 2.261 0.208 -0.301", "Si 0.947 1.243 -0.377", "O -0.733 2.778 -0.541", "O 0.143 0.818 0.980", "O 0.267 0.768 -1.785", "O -3.219 1.710 -1.133", "O 1.540 4.208 2.019", "O 1.776 2.671 -0.330", "O -1.184 3.984 1.902", "H -0.830 -5.484 -0.125", "H 1.322 -3.073 3.457", "H -1.689 0.653 2.728", "H -3.786 -1.748 -0.879", "H -0.655 0.085 -4.032", "H 2.332 -3.608 -3.238", "H 4.357 -1.062 0.336", "H -1.590 2.361 -0.795", "H -3.522 1.336 -0.291", "H -3.852 2.419 -1.325", "H 1.861 5.107 1.853", "H 1.665 3.731 1.170", "H -1.475 3.336 2.562", "H 2.737 2.534 -0.339", "H -0.220 4.114 2.077", "H -0.922 3.208 0.328"], "the products' complex": ["O -1.845 2.190 -3.018", "Si -0.279 2.595 -3.229", "O 0.505 1.339 -3.913", "Si 0.921 -0.238 -3.865", "O -0.424 -1.140 -3.677", "Si -1.731 -1.587 -2.811", "O -2.705 -0.292 -2.616", "Si -2.900 1.267 -2.183", "O -2.586 1.426 -0.591", "Si -1.669 1.110 0.717", "O -0.288 1.991 0.638", "Si 0.959 2.446 -0.323", "O 0.383 2.910 -1.773", "O 1.953 1.170 -0.519", "Si 2.141 -0.384 -0.981", "O 1.915 -0.483 -2.595", "O 1.024 -1.303 -0.238", "Si -0.515 -1.741 0.060", "O 0.718 -2.654 3.295", "O -1.248 -2.112 -1.344", "O -1.279 -0.468 0.733", "O -0.580 -3.038 1.013", "O 0.972 1.205 3.383", "O -0.914 -0.612 4.219", "O 2.636 -0.858 2.683", "H -0.181 3.771 -4.089", "H 1.599 -0.609 -5.104", "H -2.450 -2.650 -3.505", "H -4.267 1.695 -2.468", "H -2.392 1.465 1.935", "H 1.679 3.546 0.310", "H 3.486 -0.842 -0.646", "H 1.035 -3.399 3.827", "H 3.404 -0.821 3.273", "H -0.099 -2.985 1.887", "H 0.596 1.663 2.615", "H 0.243 0.626 3.718", "H -1.039 -0.645 5.180", "H 1.512 -2.082 3.104", "H -0.396 -1.421 3.998", "H 2.105 -0.049 2.899"], "saddle 5": ["O -2.532 -1.761 -2.416", "Si -3.122 -2.184 -0.956", "O -3.136 -0.875 0.017", "Si -2.288 0.189 0.923", "O -1.528 1.242 -0.062", "Si -0.555 1.403 -1.374", "O -1.193 0.522 -2.599", "Si -1.354 -0.971 -3.233", "O 0.046 -1.783 -3.095", "Si 1.153 -2.462 -2.080", "O 0.337 -3.567 -1.169", "Si -0.661 -3.836 0.084", "O -2.168 -3.333 -0.304", "O -0.147 -3.011 1.393", "Si 0.165 -1.510 1.979", "O -1.203 -0.626 1.814", "O 1.383 -0.829 1.191", "Si 2.013 0.012 -0.112", "O 3.676 0.040 -0.361", "O 0.924 0.894 -1.023", "O 1.888 -1.381 -1.178", "O 2.243 1.479 0.927", "O -0.404 3.892 1.658", "O 0.520 1.904 2.967", "O 1.520 3.834 0.185", "H -4.481 -2.699 -1.106", "H -3.205 0.920 1.798", "H -0.562 2.808 -1.785", "H -1.737 -0.871 -4.640", "H 2.103 -3.206 -2.917", "H -0.700 -5.265 0.394", "H 0.476 -1.644 3.403", "H 3.962 -0.688 -0.930", "H 3.107 1.484 1.365", "H 1.894 2.910 0.425", "H -1.197 3.608 1.170", "H -0.136 3.108 2.270", "H 1.047 2.176 3.734", "H 1.181 1.656 2.262", "H 2.185 4.487 0.457", "H 0.484 3.935 0.926"]}, "run_times": ["search by a learned potential (OrbMol-v2) plus a model of solvation (41 atoms): 1,476 s on 32 vCPUs (AMD EPYC).", "convergence of saddles, with the descents to their ends, by B3LYP-D4 in C-PCM water, in PySCF, 8 runs (41 atoms): 2,187 to 12,968 s each on 32 vCPUs (AMD EPYC, Intel Xeon).", "relaxation of the lowest candidates by B3LYP-D4 in C-PCM water, in PySCF, 7 runs (29 to 41 atoms): 378 to 5,354 s each on 32 vCPUs (AMD EPYC, Intel Xeon).", "vibrations by B3LYP-D4 in C-PCM water, in PySCF, 42 runs (29 to 41 atoms): 735 to 3,278 s each on 32 vCPUs (AMD EPYC, Intel Xeon).", "def2-TZVPD single points in PySCF, in four functionals in SMD water, and in ωB97M-V also in C-PCM and a vacuum, 13 runs (41 atoms): 995 to 1,795 s each on 32 vCPUs (AMD EPYC, Intel Xeon).", "search by a learned potential (OrbMol-v2) plus a model of solvation, 2 runs (12 to 29 atoms): 287 to 565 s each on 16 vCPUs (AMD EPYC).", "relaxation of the lowest candidates by B3LYP-D4 in C-PCM water, in PySCF, 2 runs (3 to 12 atoms): 17 to 133 s each on 4 vCPUs (AMD EPYC).", "vibrations by B3LYP-D4 in C-PCM water, in PySCF, 2 runs (3 to 12 atoms): 7 to 235 s each on 4 vCPUs (AMD EPYC, Intel Xeon).", "search by a learned potential (OrbMol-v2) plus a model of solvation (3 atoms): 10 s on 4 vCPUs (AMD EPYC).", "def2-TZVPD single points in PySCF, in four functionals in SMD water, and in ωB97M-V also in C-PCM and a vacuum (29 atoms): 876 s on 16 vCPUs (Intel Xeon).", "def2-TZVPD single points in PySCF, in four functionals in SMD water, and in ωB97M-V also in C-PCM and a vacuum, 2 runs (3 to 12 atoms): 18 to 81 s each on 4 vCPUs (AMD EPYC)."]}